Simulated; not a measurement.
{"property": "how strain changes a point defect's energies", "host": "α-quartz", "formula": "SiO2", "defect": "S on a site of O paired with an interstitial O", "symbol": "S_O–O_i", "method": "Plane-wave PAW DFT, in a supercell of 144 sites with one k-point away from Γ, Gaussian smearing of 0.01 eV and no symmetry, at 0 K and without vibrations, dispersion or spin–orbit coupling. Each charge starts from its own lowest site, structure and spin, which a search of many sites, rebonded shapes and random moves had found in r²SCAN and HSE06, without strain and with an older build. HSE06 relaxed the atoms to 0.005 eV/Å without strain, and to 0.01 at each strain of the series. DD-r²SCAN and r²SCAN each moved the atoms again, without strain. Each method has its own lattice and elastic constants, and its cutoff's middle is 510 eV in HSE06, 570 eV in DD-r²SCAN and 570 eV in r²SCAN. DD-r²SCAN is a dielectric-dependent global hybrid on r²SCAN, whose 41.7% of exact exchange is the inverse of r²SCAN's optical permittivity. G₀W₀ gives only the slope of the host's gap, on r²SCAN's orbitals and lattice and among 4×4×2 k-points, and warned that its gap or screening isn't converged. Each relaxed cell was searched for lower electronic states, with an open shell's net spin held. A strained one starts from the unstrained structure and magnetic order, so another form may come lower under strain. Dipoles come from the stress less the perfect supercell's, averaged over the defect's own symmetry. Charged formation energies have Kumagai and Oba's correction, with r²SCAN's static permittivity and its slope in the strain. Their dipoles take the band edge's own slope, in place of the program's estimated offset.", "known_error": "Against measurements, and as a share of their mean size, HSE06 missed the volumes of 12 dopants in Si, Ge, GaAs and diamond by 20% on average, the pressure shifts of 16 levels in Si, Ge, GaAs and InP by 19%, and the traceless dipoles of 6 defects in Si and diamond by 26%, with every clear sign right. Most of those levels' shifts are largely the band's own. No other host was checked, and so no oxide or nitride.", "definitions": "Strain and stress are positive in tension. The conventional cell's a lies along x and its b in the plane of x and y, and tensors are listed as xx, yy, zz, yz, xz and xy. The elastic dipole is minus the formation energy's slope in the strain, with the atoms' chemical potentials fixed. The relaxation volume is that energy's slope in the pressure, where 1 Å³ is 6.24 meV/GPa. It's the crystal's change of volume at a fixed number of sites. An atom's listed neighbours are only its nearest, and may leave out bonds that are over about a tenth longer. A charged defect's values depend on where its electrons go, and have the Fermi level tied to the valence band's top unless they name the conduction band. Where a strain splits either edge, dipoles and slopes take its mean, while the series takes the highest valence state and the lowest conduction one. Under biaxial strain the crystal is a film on the named plane with a free face, and under uniaxial stress a bar along the named direction with free sides, both by linear elasticity. Slopes are for the printed orientation under each equivalent plane or direction. The series takes at each sign the one that lowers the energy most, as if the defect could turn. Each charge is oriented and turned by itself, so the difference of two charges' printed slopes needn't be a level's. The values hold only for the printed form and its copies under the host's symmetry. Any form on an unlike site or along an unlike bond wasn't strained, though it can lie close in energy and have slopes of the other sign.", "notes": ["In this host relaxation volumes, and the slopes that follow from them, can depend on the supercell's size. In r²SCAN a larger supercell changed 5 of 14 tested states' relaxation volumes in this host by 12 to 26%.", "A charged state's volume from the pressure series' energies is rough in this host. A level that involves a strongly relaxed state can depend on the cell. ", "By the search it can also take the charge +2, at which it wasn't strained.", "All the methods share a supercell and k-point that needn't have the host's symmetry. Where an unpaired electron has nearly equal orbitals to choose from, that can pick one or turn the dipole.", "At a biaxial strain of -2% in HSE06, the charge -2 may have changed its form, as an atom moved 0.33 Å."], "host_crystal": {"space_group": "P3_221", "a_b_c_Å": {"HSE06": [4.982, 4.982, 5.467], "DD-r²SCAN": [4.904, 4.904, 5.392], "r²SCAN": [4.919, 4.919, 5.416]}, "volume_per_atom_Å3": {"HSE06": 13.06, "DD-r²SCAN": 12.48, "r²SCAN": 12.61}, "bulk_modulus_GPa": {"HSE06": 32, "DD-r²SCAN": 36, "r²SCAN": 38}, "elastic_constants_in_HSE06_GPa": {"C11": 87, "C12": -3, "C13": 7, "C14": 20, "C24": -20, "C33": 94, "C44": 55, "C56": 20, "C66": 45}, "band_gap_eV": {"HSE06": 7.7, "DD-r²SCAN": 10.63, "r²SCAN": 6.61}, "gap_under_pressure_meV_per_GPa": {"HSE06": 105.0, "DD-r²SCAN": 129.0, "r²SCAN": 93.1, "G₀W₀": 77.2}, "dipole_to_add_per_unit_charge_for_the_conduction_band_in_HSE06_eV": [3.5, 3.5, 3.0, 0.0, 0.0, 0.0]}, "states": [{"charge": 1, "net_spin_μB": 1, "structure_in_HSE06": {"point_group_within_0.04_Å": "1", "in_words": "One S has 1 O at 1.56 Å and 1 Si at 2.19 Å, and lies 0.72 Å from a site of O, which in the perfect crystal has 2 neighbours at a mean 1.61 Å. One Si lies between the sites, with 4 O at 1.58 to 1.69 Å. One O lies between the sites, with 1 S at 1.56 Å and 1 Si at 1.69 Å. A site of Si, which in the perfect crystal has 4 neighbours at a mean 1.61 Å, is empty, with 1 O at 1.63 Å, 2 O at 1.95 to 2.03 Å and 1 S at 2.09 Å from its middle. A site of O, which in the perfect crystal has 2 neighbours at a mean 1.61 Å, is empty, with 1 Si at 1.46 Å and 1 Si at 2.02 Å from its middle. In all, the count of empty sites is 2, and that of guests and atoms off their own sites 4. The host's other largest moves are O by 0.72 Å, O by 0.62 Å, Si by 0.53 Å and O by 0.53 Å. The largest moments, in μB, are 0.64 on S and 0.21 on O.", "nearest_atoms_Å": ["O -2.41 -0.88 1.50", "Si 1.81 0.91 -1.61", "S 0.09 -0.64 0.04", "O 0.59 0.77 -0.44", "Si -1.68 0.36 0.87", "O 1.29 2.20 -2.37", "O 3.13 1.04 -0.74", "O 1.68 -0.46 -2.43", "Si -2.96 -1.85 2.67", "O -3.84 -0.92 3.62"]}, "Bader_charges_and_volumes_in_HSE06": "S +0.57 e and 21.0 Å³; Si +3.34 e and 2.7 Å³; O -1.37 e and 14.5 Å³; the perfect host's O -1.68 e and 18.2 Å³; the perfect host's Si +3.35 e and 2.7 Å³", "elastic_dipole_eV": {"HSE06": [11.7, 2.7, 6.9, -1.4, -2.6, -0.2], "DD-r²SCAN": [12.2, 4.0, 7.6, -2.1, -3.2, -0.7], "r²SCAN": [11.9, 4.3, 7.7, -2.4, -3.6, -0.6]}, "relaxation_volume_Å3": {"HSE06": 35.5, "DD-r²SCAN": 35.4, "r²SCAN": 33.6}, "relaxation_volume_with_the_Fermi_level_at_the_conduction_band_Å3": {"HSE06": 52.3, "DD-r²SCAN": 56.1, "r²SCAN": 48.5}, "slopes_of_the_formation_energy": {"meV_per_%_of_biaxial_strain": {"(0 0 1)": {"HSE06": -133, "DD-r²SCAN": -149, "r²SCAN": -144}}, "meV_per_%_of_strain_under_uniaxial_stress": {"[1 0 0]": {"HSE06": -116, "DD-r²SCAN": -119, "r²SCAN": -113}, "[1 1 0]": {"HSE06": -44, "DD-r²SCAN": -41, "r²SCAN": -39}, "[0 1 0]": {"HSE06": -31, "DD-r²SCAN": -32, "r²SCAN": -29}}}}, {"charge": 0, "net_spin_μB": 0, "structure_in_HSE06": {"point_group_within_0.1_Å": "1", "in_words": "One S lies between the sites, with 1 O at 1.67 Å and 1 Si at 2.07 Å. One O lies between the sites, with 2 Si at 1.61 Å. One O lies between the sites, with 1 Si at 1.63 Å and 1 S at 1.67 Å. A site of O, which in the perfect crystal has 2 neighbours at a mean 1.61 Å, is empty, with 1 Si at 1.46 Å and 1 Si at 1.86 Å from its middle. A site of O, which in the perfect crystal has 2 neighbours at a mean 1.61 Å, is empty, with 2 Si at 2.03 to 2.10 Å from its middle. The host's other largest moves are O by 0.51 Å, O by 0.49 Å, Si by 0.48 Å and O by 0.46 Å.", "nearest_atoms_Å": ["O 1.03 0.00 -1.89", "O -0.78 0.58 1.65", "S -0.50 -0.43 0.36", "Si 0.73 0.92 -0.60", "Si 1.73 -1.39 -2.30", "Si -2.37 0.86 1.85", "O -2.31 2.02 2.96", "O 2.75 -0.91 -3.46", "O -3.04 -0.52 2.31"]}, "Bader_charges_and_volumes_in_HSE06": "S -0.15 e and 23.9 Å³; O -1.67 e and 15.9 Å³; O -1.42 e and 14.7 Å³", "elastic_dipole_eV": {"HSE06": [9.9, 4.4, 10.6, 4.7, -7.0, -2.7], "DD-r²SCAN": [10.5, 5.7, 11.7, 4.8, -7.5, -2.6], "r²SCAN": [10.1, 6.3, 11.6, 4.5, -7.2, -2.2]}, "relaxation_volume_Å3": {"HSE06": 40.8, "DD-r²SCAN": 40.7, "r²SCAN": 38.5}, "slopes_of_the_formation_energy": {"meV_per_%_of_biaxial_strain": {"(0 0 1)": {"HSE06": -127, "DD-r²SCAN": -143, "r²SCAN": -137}}, "meV_per_%_of_strain_under_uniaxial_stress": {"[1 0 0]": {"HSE06": -72, "DD-r²SCAN": -68, "r²SCAN": -64}, "[1 1 0]": {"HSE06": -53, "DD-r²SCAN": -58, "r²SCAN": -53}, "[0 1 0]": {"HSE06": -57, "DD-r²SCAN": -57, "r²SCAN": -55}}}}, {"charge": -2, "net_spin_μB": 0, "structure_in_HSE06": {"point_group_within_0.1_Å": "1", "in_words": "One S has 1 Si at 1.98 Å, and lies 0.66 Å from a site of O, which in the perfect crystal has 2 neighbours at a mean 1.61 Å. One O has 2 Si at 1.60 to 1.69 Å, and lies 0.50 Å from a site of O, which in the perfect crystal has 2 neighbours at a mean 1.61 Å. One O lies between the sites, with 1 Si at 1.58 Å and 1 Si at 1.74 Å. A site of Si, which in the perfect crystal has 4 neighbours at a mean 1.61 Å, is empty, with 3 O at 1.71 to 1.76 Å and 1 S at 1.85 Å from its middle. In all, the count of empty sites is 1, and that of guests and atoms off their own sites 4. The host's other largest moves are O by 0.61 Å, O by 0.56 Å, O by 0.43 Å and O by 0.41 Å.", "nearest_atoms_Å": ["O -2.28 1.15 2.40", "Si -0.12 0.08 -0.38", "O -1.49 0.51 0.27", "S 2.65 -1.12 -1.27", "O 1.04 1.06 0.11", "Si -1.62 -0.18 3.00", "O 0.13 -1.45 0.12", "Si -2.67 1.65 0.84", "O -0.24 0.10 -2.00", "Si 3.64 -0.21 -2.72", "O -2.50 -0.58 4.30", "O -1.61 -1.54 2.12", "O -2.77 -0.69 -1.92"]}, "Bader_charges_and_volumes_in_HSE06": "S -1.42 e and 32.9 Å³; O -1.67 e and 16.9 Å³; O -1.68 e and 13.9 Å³", "elastic_dipole_eV": {"HSE06": [14.5, 10.8, 10.4, -0.1, -2.0, 3.8], "DD-r²SCAN": [15.5, 12.5, 11.8, -1.4, -1.2, 3.9], "r²SCAN": [14.9, 11.7, 11.3, -2.3, -1.3, 3.6]}, "relaxation_volume_Å3": {"HSE06": 60.2, "DD-r²SCAN": 59.5, "r²SCAN": 53.6}, "relaxation_volume_with_the_Fermi_level_at_the_conduction_band_Å3": {"HSE06": 26.5, "DD-r²SCAN": 18.2, "r²SCAN": 23.7}, "slopes_of_the_formation_energy": {"meV_per_%_of_biaxial_strain": {"(0 0 1)": {"HSE06": -237, "DD-r²SCAN": -261, "r²SCAN": -239}}, "meV_per_%_of_strain_under_uniaxial_stress": {"[1 0 0]": {"HSE06": -133, "DD-r²SCAN": -134, "r²SCAN": -127}, "[1 1 0]": {"HSE06": -145, "DD-r²SCAN": -143, "r²SCAN": -126}, "[0 1 0]": {"HSE06": -63, "DD-r²SCAN": -57, "r²SCAN": -46}}}}], "levels": [{"transition": "(+1/0)", "above_the_valence_band_eV": {"HSE06": 2.36, "DD-r²SCAN": 4.09, "r²SCAN": 1.58}, "growth_of_its_distance_from_the_valence_band_meV_per_GPa": {"HSE06": 33, "DD-r²SCAN": 33, "r²SCAN": 31}, "growth_of_its_distance_from_the_conduction_band_meV_per_GPa": {"HSE06": 72, "DD-r²SCAN": 96, "r²SCAN": 62}}, {"transition": "(0/-2)", "above_the_valence_band_eV": {"HSE06": 5.18, "DD-r²SCAN": 6.95, "r²SCAN": 4.3}, "growth_of_its_distance_from_the_valence_band_meV_per_GPa": {"HSE06": 60, "DD-r²SCAN": 59, "r²SCAN": 47}, "growth_of_its_distance_from_the_conduction_band_meV_per_GPa": {"HSE06": 45, "DD-r²SCAN": 70, "r²SCAN": 46}}], "agreement_of_the_methods": "Each of the defect's volumes and slopes has 3 methods. Of the 21 that aren't close to zero, they agree on every sign, and their range is a median 11% of the largest size. They agree on the order of the charges' volumes.", "series_in_HSE06": {"hydrostatic_pressure": {"volume_change_%": [-1.5, 0.0, 1.5], "pressure_GPa": [0.52, 0.0, -0.45], "band_gap_eV": [7.754, 7.702, 7.649], "charge_+1": {"change_in_formation_energy_meV": [109, 0, -99], "the_same_at_the_conduction_band_meV": [161, 0, -153], "mean_distance_from_S_to_its_1_nearest_O_Å": [1.564, 1.564, 1.564], "mean_distance_from_O_to_its_1_nearest_S_Å": [1.564, 1.564, 1.564]}, "charge_0": {"change_in_formation_energy_meV": [124, 0, -120], "mean_distance_from_S_to_its_1_nearest_O_Å": [1.667, 1.666, 1.665], "mean_distance_from_O_to_its_2_nearest_Si_Å": [1.609, 1.609, 1.609], "mean_distance_from_O_to_its_1_nearest_Si_Å": [1.626, 1.626, 1.627]}, "charge_-2": {"change_in_formation_energy_meV": [187, 0, -185], "mean_distance_from_S_to_its_1_nearest_Si_Å": [1.975, 1.977, 1.978], "mean_distance_from_O_to_its_2_nearest_Si_Å": [1.651, 1.65, 1.651]}, "(+1/0)_above_the_valence_band_eV": [2.372, 2.357, 2.336], "(0/-2)_above_the_valence_band_eV": [5.207, 5.176, 5.144]}, "biaxial_strain_on_(0 0 1)": {"strain_%": [-2.0, -1.0, 0.0, 1.0, 2.0], "stress_GPa": [-1.82, -0.88, 0.0, 0.78, 1.53], "volume_change_per_unit_strain": 1.85, "band_gap_eV": [7.834, 7.768, 7.702, 7.633, 7.55], "rise_of_the_valence_top_beyond_its_mean_slope_meV": [-1, -1, 0, 4, 21], "charge_+1": {"change_in_formation_energy_meV": [280, 136, 0, -127, -237], "the_same_at_the_conduction_band_meV": [411, 202, 0, -196, -389], "mean_distance_from_S_to_its_1_nearest_O_Å": [1.565, 1.564, 1.564, 1.564, 1.563], "mean_distance_from_O_to_its_1_nearest_S_Å": [1.565, 1.564, 1.564, 1.564, 1.563]}, "charge_0": {"change_in_formation_energy_meV": [266, 130, 0, -126, -250], "mean_distance_from_S_to_its_1_nearest_O_Å": [1.67, 1.668, 1.666, 1.663, 1.662], "mean_distance_from_O_to_its_2_nearest_Si_Å": [1.609, 1.609, 1.609, 1.609, 1.61], "mean_distance_from_O_to_its_1_nearest_Si_Å": [1.626, 1.626, 1.626, 1.627, 1.627]}, "charge_-2": {"change_in_formation_energy_meV": [483, 245, 0, -242, -484], "mean_distance_from_S_to_its_1_nearest_Si_Å": [1.973, 1.975, 1.977, 1.978, 1.979], "mean_distance_from_O_to_its_2_nearest_Si_Å": [1.65, 1.65, 1.65, 1.651, 1.65]}, "(+1/0)_above_the_valence_band_eV": [2.343, 2.35, 2.357, 2.357, 2.344], "(0/-2)_above_the_valence_band_eV": [5.284, 5.233, 5.176, 5.118, 5.059]}, "uniaxial_stress_along_[1 0 0]_unless_another_is_named": {"strain_%": [-1.0, 0.0, 1.0], "stress_GPa": [-0.8, 0.0, 0.8], "volume_change_per_unit_strain": 0.89, "band_gap_eV": [7.733, 7.702, 7.657], "rise_of_the_valence_top_beyond_its_mean_slope_meV": [0, 0, 13], "charge_+1": {"direction": ["[0 1 0]", null, "[1 0 0]"], "change_in_formation_energy_meV": [34, 0, -105], "the_same_at_the_conduction_band_meV": [65, 0, -150], "mean_distance_from_S_to_its_1_nearest_O_Å": [1.565, 1.564, 1.564], "mean_distance_from_O_to_its_1_nearest_S_Å": [1.565, 1.564, 1.564]}, "charge_0": {"direction": ["[1 1 0]", null, "[1 0 0]"], "change_in_formation_energy_meV": [58, 0, -76], "mean_distance_from_S_to_its_1_nearest_O_Å": [1.666, 1.666, 1.662], "mean_distance_from_O_to_its_2_nearest_Si_Å": [1.608, 1.609, 1.61], "mean_distance_from_O_to_its_1_nearest_Si_Å": [1.626, 1.626, 1.626]}, "charge_-2": {"direction": ["[0 1 0]", null, "[1 1 0]"], "change_in_formation_energy_meV": [66, 0, -174], "mean_distance_from_S_to_its_1_nearest_Si_Å": [1.975, 1.977, 1.977], "mean_distance_from_O_to_its_2_nearest_Si_Å": [1.65, 1.65, 1.649]}, "(+1/0)_above_the_valence_band_eV": [2.381, 2.357, 2.385], "(0/-2)_above_the_valence_band_eV": [5.18, 5.176, 5.127]}}, "run_times": ["HSE06 relaxation and search for lower states of the perfect supercell, in the DFT code (144 atoms): 24 s on one H200.", "HSE06 relaxation and search for lower states, in the DFT code, 3 runs (145 atoms): 25 to 28 s each on one H100.", "HSE06 relaxations and searches for lower states under strain of the perfect supercell, in the DFT code, 2 runs (144 atoms): 36 to 37 s each on one H100.", "HSE06 relaxations and searches for lower states under strain of the perfect supercell, in the DFT code, 3 runs (144 atoms): 38 to 68 s each on one H200.", "HSE06 relaxations and searches for lower states under strain, in the DFT code, 3 runs (145 atoms): 142 to 202 s each on one H100.", "DD-r²SCAN relaxation and search for lower states of the perfect supercell, in the DFT code (144 atoms): 47 s on one H200.", "DD-r²SCAN relaxation and search for lower states, in the DFT code, 3 runs (145 atoms): 38 to 70 s each on one H100.", "r²SCAN relaxation and search for lower states of the perfect supercell, in the DFT code (144 atoms): 97 s on 8 vCPUs (AMD EPYC).", "r²SCAN relaxation and search for lower states, in the DFT code, 3 runs (145 atoms): 169 to 245 s each on 8 vCPUs (AMD EPYC 9755)."]}